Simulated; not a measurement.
{"series": "Substitutional Al at the 1/2⟨111⟩ edge dislocation in bcc elements", "what_changes": "the host", "about": "These values are gathered from the members' own records, and the series may have further members that aren't given here. A pair of members is compared in the methods that have both. The methods disagree on it if two put it in opposite orders, each by more than any stated margin, and it's otherwise too close to tell if one is within that margin. Signs are counted likewise. A percentage is null where the mean size is within the margin. Agreement between methods doesn't show that they're right.", "quantities": [{"quantity": "the binding energy at the best place found, in eV (positive for attraction)", "methods_and_checks": ["Plane-wave PAW DFT, on periodic arrays of dislocations 1 to 4 nm apart. PBEsol relaxed the structures, or RPBE those of Fe, Co and Ni, and the other methods are single points. This kind of calculation narrowly missed its check against measurements. r²SCAN gave 9 of 13 bindings within a factor of 1.5 (median error 18%), while H in Al, N in Fe, O in Ta and Ag in Al were 36 to 70% too weak. Differences between like cases had 13 of 16 signs right, but a median error of 53%, where 50% was allowed. That covers only the hosts Al, Fe, Ni, Cu, Ag, Ta and W."], "members": [{"member": "Nb", "PBEsol": 0.28, "r²SCAN": 0.29, "RPBE": 0.3}, {"member": "Mo", "PBEsol": 0.45, "r²SCAN": 0.51, "RPBE": 0.45}, {"member": "Ta", "PBEsol": 0.48, "r²SCAN": 0.47, "RPBE": 0.46}, {"member": "W", "PBEsol": 0.71, "r²SCAN": 0.83, "RPBE": 0.71}], "agreement": {"margin": 0.03, "all methods": {"on_each_member's_sign": {"agree": 4, "disagree": 0}, "on_each_pair's_order": {"agree": 5, "disagree": 0, "too_close_to_tell": 1}}, "r²SCAN against PBEsol": {"on_each_member's_sign": {"agree": 4, "disagree": 0}, "on_each_pair's_order": {"agree": 5, "disagree": 0, "too_close_to_tell": 1}, "mean_difference": 0.045, "mean_absolute_difference_as_percent_of_the_mean_size": 10.4, "mean_absolute_difference_in_changes_between_members_as_percent_of_their_mean_size": 33.3}, "RPBE against PBEsol": {"on_each_member's_sign": {"agree": 4, "disagree": 0}, "on_each_pair's_order": {"agree": 5, "disagree": 0, "too_close_to_tell": 1}, "mean_difference": 0.0, "mean_absolute_difference_as_percent_of_the_mean_size": 2.1, "mean_absolute_difference_in_changes_between_members_as_percent_of_their_mean_size": 9.1}}}]}